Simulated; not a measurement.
{"reaction": "AlH(CH3)2 + SiH2Cl2 → AlH2(CH3) + SiHCl2CH3", "what": "Exchange of ligands in the gas: CH3 on Al changes places with H on the Si of SiH2Cl2.", "about": "One reaction of two uncharged molecules in the gas. The first is a precursor for atomic layer or chemical vapour deposition, a fragment of one or the product of its earlier exchanges, and the other a co-reactant, etchant, by-product or radical that it may meet. Such reactions run where doses overlap, and are only analogues of those on a surface. The reaction was listed by rule, so the same pair may react faster in another way, and its molecules may never have been made. Each is taken as a monomer, though some, such as BH3 and many of Al's, dimerise. Formulas show which atoms are joined, and no multiple bonds.", "method": {"program": "PySCF 2.15.1, in Gaussian basis sets with density fitting. Elements beyond Kr have scalar-relativistic core potentials, and lighter ones no relativity.", "search": "The learned potential OrbMol-v2 searched each molecule's shapes, conformers and spins. It sought the path from random guesses with the bonds half made, and by drawing the free molecules together, and followed each saddle down on both sides. Isomers of one complex are taken to interconvert freely.", "structures": "The lowest few forms of each molecule and the lowest path's saddles were relaxed in ωB97X-D3(BJ), in def2-TZVP with def2-SVP on C and H. So were that path's intermediates, and the reactants' complex and the deepest one where the potential binds them by over 34 kJ/mol, in one whole spin. That functional also gave the harmonic vibrations (by finite differences), the dipoles, the Mayer bond orders and the Hirshfeld charges, whose free atoms are spherical, spin-restricted Hartree–Fock ones.", "energies": "Single points on those structures in def2-TZVPD, with no counterpoise correction. ωB97M-V is the main method, and each molecule has the spin that is lowest in it. Open shells are unrestricted, and so is a singlet saddle, pair's complex or molecule with a partly filled d shell, where ωB97X-D3(BJ) finds that lower. Those states were tested for stability only in that functional, from which the others start. The d⁰ molecules of Cr, Ru and Os were tested too, unless a doubt says otherwise, but are taken as open shells only where all four functionals prefer that by 8 kJ/mol or more, since exact exchange favours it. Other singlet molecules are restricted and untested. r²SCAN has no exact exchange, and usually puts barriers too low. Spin–orbit coupling is left out, but for the levels of free O, OH and halogen atoms, which are from separate first-order PBE0 runs in our DFT code.", "CCSD(T)": "On restricted Hartree–Fock orbitals with a frozen core, in def2-TZVPP, plus MP2's change on going to def2-QZVPP. It isn't extrapolated to a complete basis. Transition metals' outer s and p shells, and the d shells of Ga to Br and In to I, are correlated in these valence bases with no counterpoise correction, which overbinds their saddles and complexes (by up to 26 kJ/mol, or 39%, in a few tests in MP2).", "thermal_terms": "Ideal gases at 1 bar, of rigid rotors with unscaled harmonic vibrations, each in one conformer. The entropy of modes under about 100 cm⁻¹ is damped by Grimme's formula. All the methods share these terms.", "rates": "Transition-state theory from the free reactants over each saddle, with Eckart's tunnelling. That is in series with their meeting, as hard spheres 5 Å across, and with the products' parting, by detailed balance with such a meeting (or for a single product, with its falling apart at kT/h). They're forward rates, in the limit of high pressure, with any complex in a steady state. An error of 10 kJ/mol changes one eightfold at 300 °C. The shared entropies' error can be tenfold too, and isn't in the spread."}, "known_errors": ["Against measurements on small molecules, ωB97M-V missed three of our five marks. Its reaction enthalpies are off by 7 kJ/mol on average (8%) in 27 cases with no transition metal, which passed, and by 20 (24%) in 14 with one, which missed. Its 16 rates of abstraction are off threefold on average, which passed. Its 12 other rates are off twentyfold, and their changes between like cases by 106%, which missed. The worst are its only two of transition metals: Ti(NMe2)4 with NH3 is ten million times too slow, for no known reason, and Fe(CO)4 with H2, which changes spin, 20,000 times too fast. Its 20 activation energies are off by 7 kJ/mol (42%), which missed. In that order CCSD(T), which lacks that Ti case, is off by 6%, 16%, elevenfold, eightfold and 21%. Four more cases have no calculated rate. Nearly all the rates are of silanes and germanes, and none is of Mo, W, Ru, Rh or Ir, nor of an exchange between centres, a silylation, an addition to an oxo or a transfer of O.", "In 47 random cases with a rate, most of them small, a separate search from other random starts gave one over ten times higher in 1 (2%), by 300,000 times, and over ten times lower in 2.", "DFT refines only the potential's lowest saddle for a stage, unless that fails. "], "molecules": {"AlH(CH3)2": {"spin": "singlet", "reacting_bonds": ["Al–C 1.95 Å, order 1.06"], "charges_e": ["Al +0.55"], "dipole_D": 0.75, "symmetry_number": 2}, "SiH2Cl2": {"spin": "singlet", "reacting_bonds": ["Si–H 1.47 Å, order 0.94"], "charges_e": ["Si +0.35"], "dipole_D": 1.23, "symmetry_number": 2}, "AlH2(CH3)": {"spin": "singlet", "reacting_bonds": ["Al–H 1.59 Å, order 0.95"], "charges_e": ["Al +0.52"], "dipole_D": 0.82, "symmetry_number": 2}, "SiHCl2CH3": {"spin": "singlet", "reacting_bonds": ["Si–C 1.85 Å, order 1.15"], "charges_e": ["Si +0.36"], "dipole_D": 2.09, "symmetry_number": 1}}, "reaction_enthalpy_at_298_K_kJ_mol": {"ωB97M-V": -15.5, "PW6B95-D3(BJ)": -14.0, "PBE0-D3(BJ)": -15.4, "r²SCAN-D4": -14.1, "CCSD(T)": -13.8, "range": "1.7 kJ/mol, 12% of their mean size", "signs": "agree"}, "of_which_zero_point_kJ_mol": -1.0, "reaction_entropy_at_298_K_J_mol_K": -5.0, "ωB97M-V_reaction_free_energy_at_1_bar_kJ_mol": {"100 °C": -13.9, "200 °C": -13.9, "300 °C": -14.0, "400 °C": -14.2}, "paths": [{"whole_spin": "singlet", "tries": 128, "path": "The lowest found. A lower one may exist.", "stages": [{"saddle_between": "the reactants' complex and the products' complex, by descents on the potential, whose saddle is like this one", "imaginary_mode_cm-1": "151i", "enthalpy_over_the_free_reactants_at_298_K_kJ_mol": {"ωB97M-V": 66.6, "PW6B95-D3(BJ)": 55.6, "PBE0-D3(BJ)": 49.7, "r²SCAN-D4": 51.4, "CCSD(T)": 70.1, "range": "20.4 kJ/mol, 35% of their mean size", "signs": "agree"}, "of_which_zero_point_kJ_mol": 12.3, "entropy_at_298_K_J_mol_K": -190.0, "parting": ["Al–C 2.09 Å, order 0.60", "Si–H 1.60 Å, order 0.53"], "forming": ["Al–H 1.70 Å, order 0.38", "Si–C 2.20 Å, order 0.59"], "other_bonds_between_the_two": ["Al–Si 2.59 Å, order 0.30"], "charge_on_the_first_reactants_atoms_e": 0.09, "structure_Å": "Al 0.00 0.00 0.00; C 1.89 -0.09 0.89; H 2.88 0.14 0.47; H 2.00 -0.61 1.84; H 1.49 0.92 1.15; C -0.12 1.43 -1.30; H -0.18 2.42 -0.80; H 0.75 1.45 -1.97; H -1.02 1.34 -1.93; H -1.03 -0.41 1.13; Cl 1.09 -3.77 -0.72; Si 1.79 -1.81 -0.47; H 2.93 -2.20 0.37; H 0.29 -1.44 -0.86; Cl 2.60 -1.08 -2.21"}], "lowest_complexes_found": [{"what": "the products' complex", "enthalpy_over_the_free_reactants_at_298_K_kJ_mol": {"ωB97M-V": -49.5, "PW6B95-D3(BJ)": -50.5, "PBE0-D3(BJ)": -52.1, "r²SCAN-D4": -49.2, "range": "2.9 kJ/mol, 6% of their mean size", "signs": "agree"}, "entropy_at_298_K_J_mol_K": -161.1, "parting": ["Al–C 3.72 Å, order 0.00", "Si–H 2.86 Å, order 0.05"], "forming": ["Al–H 1.60 Å, order 0.89", "Si–C 1.84 Å, order 1.17"], "other_bonds_between_the_two": ["Al–Cl 2.53 Å, order 0.33"], "charge_on_the_first_reactants_atoms_e": -0.04}]}], "rates": {"°C": [100, 200, 300, 400], "log10_rate_constant_cm3_per_molecule_and_s": {"ωB97M-V": [-25.7, -23.5, -22.1, -21.0], "PW6B95-D3(BJ)": [-24.1, -22.3, -21.0, -20.2], "PBE0-D3(BJ)": [-23.3, -21.6, -20.5, -19.7], "r²SCAN-D4": [-23.5, -21.8, -20.7, -19.8], "CCSD(T)": [-26.1, -23.9, -22.4, -21.3], "range": [2.8, 2.3, 1.9, 1.6]}, "ωB97M-V_log10_chance_per_collision": [-16.2, -14.1, -12.7, -11.7], "ωB97M-V_limited_at_300_°C_by": "a saddle", "ωB97M-V_tunnelling_factor_at_the_highest_saddle": [1.0, 1.0, 1.0, 1.0]}, "run_times": ["search over shapes, conformers and spins, with the learned potential OrbMol-v2, 4 runs (5 to 10 atoms): 13 to 23 s each on 4 vCPUs (AMD EPYC, Intel Xeon).", "ωB97X-D3(BJ) relaxations and vibrations, and single points in four functionals, in PySCF, 4 runs (5 to 10 atoms): 45 to 168 s each on 4 vCPUs (AMD EPYC).", "search for a reaction's path, with the learned potential OrbMol-v2, 2 runs (15 atoms): 381 to 488 s each on 16 vCPUs (AMD EPYC).", "ωB97X-D3(BJ) saddle search and vibrations, and single points in four functionals, in PySCF (15 atoms): 507 s on 8 vCPUs (AMD EPYC).", "ωB97X-D3(BJ) relaxation of a complex, its vibrations, and single points in four functionals, in PySCF (15 atoms): 474 s on 8 vCPUs (AMD EPYC).", "CCSD(T) in a triple-zeta basis, and MP2 in that and a quadruple-zeta one, in PySCF (15 atoms): 1,756 s on 16 vCPUs (AMD EPYC).", "CCSD(T) in a triple-zeta basis, and MP2 in that and a quadruple-zeta one, in PySCF, 3 runs (5 to 10 atoms): 32 to 158 s each on 4 vCPUs (AMD EPYC).", "CCSD(T) in a triple-zeta basis, and MP2 in that and a quadruple-zeta one, in PySCF (8 atoms): 189 s on 8 vCPUs (AMD EPYC)."]}